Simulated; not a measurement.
{"formula": "SrAlBi", "space_group": "Pnma", "property": "Bader charges", "method": {"name": "r²SCAN+rVV10, with Bader's analysis of the density", "program": "our DFT code", "known_error": "In our tests on over 100 crystals, our DFT code's and VASP's mean charges of an element differed by 0.01 e in the median, and by about 0.3 e at most, in perchlorates, where our DFT code's match a calculation with all the electrons."}, "notes": ["A Bader charge is not an oxidation state: in a salt it's usually smaller, and in an alloy it also counts how the atoms share the space.", "Our own script averages the atoms' charges, and gives any maximum of the density on a bond between two like atoms of a non-metal or metalloid to those atoms.", "Electrons between the atoms, as in an electride, count as an atom's unless the density has a maximum there.", "The values leave out spin–orbit coupling."], "caution": "The crystal's structure or ground state is in some doubt; see the notes after the results.", "structure": {"cell": {"a": 8.229, "b": 4.892, "c": 9.462}, "sites": [["Sr", "4c", 0.1231, 0.25, 0.1758], ["Al", "4c", 0.4949, 0.25, 0.9371], ["Bi", "4c", 0.1622, 0.25, 0.8276]], "relaxed_in": "r²SCAN+rVV10", "starting_structure": "a guess, made by putting other elements into a known structure and scaling its cell"}, "values": {"mean_charges_e": {"Sr": 1.39, "Al": 0.3, "Bi": -1.69}, "mean_basin_volumes_Å3": {"Sr": 21.1, "Al": 23.7, "Bi": 50.4}}, "ground_state": {"method": "r²SCAN+rVV10", "program": "our DFT code", "energy_above_hull_meV_per_atom": 111, "magnetic_order": "none"}, "notes_on_the_results": {"notes": ["The remaining notes are on the crystal's structure and ground state.", "The ground state's bands, in r²SCAN+rVV10, touch or overlap only slightly, and that functional can close a real gap."]}, "run_times": {"this_property": ["Our DFT code, r²SCAN+rVV10 single point with Bader charges (12 atoms, 240 k-points): 13 s on 16 vCPUs (AMD EPYC)."]}}